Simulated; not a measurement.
{"series": "Adsorption of the methylchlorosilanes on β-Si₃N₄(0001) with 6.0 OH and 6.0 NH per nm², beyond DFT", "what_changes": "the number of Cl", "about": "These values are gathered from the members' own records, and the series may have further members that aren't given here. A pair of members is compared in the methods that have both. The methods disagree on it if two put it in opposite orders, each by more than any stated margin, and it's otherwise too close to tell if one is within that margin. Signs are counted likewise. A percentage is null where the mean size is within the margin. Agreement between methods doesn't show that they're right.", "quantities": [{"quantity": "adsorption energy, in eV", "methods_and_checks": ["Plane-wave PAW DFT, with one adsorbate in a periodic slab's cell. A learned potential proposed the poses, r²SCAN+rVV10 relaxed the best, and the other functionals took its lowest structure, which they relaxed again on metals and left as it was elsewhere, so another form may be lower in them. Each value is for the lowest structure found in which the adsorbate stays whole, counted from the clean slab and the free adsorbate, and is negative for binding. A member that reacted in every start, or in effect in its lowest structure, is missing. Reactions weren't searched for and no barrier was calculated, so a member with no remark on a lower product may be only metastable too. Members can also differ in their cell, as each one's coverage shows, and unlike surfaces in their slab's thickness and in how fully they're ended. The methods beyond DFT are single points on r²SCAN+rVV10's structures. The RPA takes the whole slab and PBEsol's orbitals, and rSE adds renormalised single excitations. A CCSD(T)-corrected value is RPA+rSE's on the slab, or failing that r²SCAN+rVV10's, plus CCSD(T)'s difference from it on a capped cluster."], "members": [{"member": "SiMe3Cl", "note": "0.7 per nm²; hydrogen-bonded; counted from a metastable form of the clean slab; in r²SCAN+rVV10 its class is unchecked against measurements; in CCSD(T) its class is unchecked against measurements", "CCSD(T)-corrected": -0.38, "RPA+rSE": -0.4, "RPA": -0.32, "r²SCAN+rVV10": -0.46, "rev-vdW-DF2": -0.4, "RPBE-D3": -0.41, "HSE06-D3": -0.51, "ωB97M-V": -0.51}, {"member": "SiCl4", "note": "0.7 per nm²; no bond to the surface; counted from a metastable form of the clean slab; in r²SCAN+rVV10 its class is unchecked against measurements; in CCSD(T) its class is unchecked against measurements", "CCSD(T)-corrected": -0.36, "RPA+rSE": -0.38, "RPA": -0.3, "r²SCAN+rVV10": -0.41, "rev-vdW-DF2": -0.34, "RPBE-D3": -0.37, "HSE06-D3": -0.48, "ωB97M-V": -0.45}], "agreement": {"margin": 0.05, "all methods": {"on_each_member's_sign": {"agree": 2, "disagree": 0}, "on_each_pair's_order": {"agree": 0, "disagree": 0, "too_close_to_tell": 1}}, "RPA+rSE against CCSD(T)-corrected": {"on_each_member's_sign": {"agree": 2, "disagree": 0}, "on_each_pair's_order": {"agree": 0, "disagree": 0, "too_close_to_tell": 1}, "mean_difference": -0.02, "mean_absolute_difference_as_percent_of_the_mean_size": 5.4, "mean_absolute_difference_in_changes_between_members_as_percent_of_their_mean_size": null}, "RPA against CCSD(T)-corrected": {"on_each_member's_sign": {"agree": 2, "disagree": 0}, "on_each_pair's_order": {"agree": 0, "disagree": 0, "too_close_to_tell": 1}, "mean_difference": 0.06, "mean_absolute_difference_as_percent_of_the_mean_size": 16.2, "mean_absolute_difference_in_changes_between_members_as_percent_of_their_mean_size": null}, "r²SCAN+rVV10 against CCSD(T)-corrected": {"on_each_member's_sign": {"agree": 2, "disagree": 0}, "on_each_pair's_order": {"agree": 0, "disagree": 0, "too_close_to_tell": 1}, "mean_difference": -0.065, "mean_absolute_difference_as_percent_of_the_mean_size": 17.6, "mean_absolute_difference_in_changes_between_members_as_percent_of_their_mean_size": null}, "rev-vdW-DF2 against CCSD(T)-corrected": {"on_each_member's_sign": {"agree": 2, "disagree": 0}, "on_each_pair's_order": {"agree": 0, "disagree": 0, "too_close_to_tell": 1}, "mean_difference": 0.0, "mean_absolute_difference_as_percent_of_the_mean_size": 5.4, "mean_absolute_difference_in_changes_between_members_as_percent_of_their_mean_size": null}, "RPBE-D3 against CCSD(T)-corrected": {"on_each_member's_sign": {"agree": 2, "disagree": 0}, "on_each_pair's_order": {"agree": 0, "disagree": 0, "too_close_to_tell": 1}, "mean_difference": -0.02, "mean_absolute_difference_as_percent_of_the_mean_size": 5.4, "mean_absolute_difference_in_changes_between_members_as_percent_of_their_mean_size": null}, "HSE06-D3 against CCSD(T)-corrected": {"on_each_member's_sign": {"agree": 2, "disagree": 0}, "on_each_pair's_order": {"agree": 0, "disagree": 0, "too_close_to_tell": 1}, "mean_difference": -0.125, "mean_absolute_difference_as_percent_of_the_mean_size": 33.8, "mean_absolute_difference_in_changes_between_members_as_percent_of_their_mean_size": null}, "ωB97M-V against CCSD(T)-corrected": {"on_each_member's_sign": {"agree": 2, "disagree": 0}, "on_each_pair's_order": {"agree": 0, "disagree": 0, "too_close_to_tell": 1}, "mean_difference": -0.11, "mean_absolute_difference_as_percent_of_the_mean_size": 29.7, "mean_absolute_difference_in_changes_between_members_as_percent_of_their_mean_size": null}}}]}